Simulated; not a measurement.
{"formula": "Ra2YOsO6", "space_group": "Fm-3m", "property": "effective masses", "method": {"name": "r²SCAN without spin–orbit coupling or phonons, as the bare bands' conductivity masses, averaged over each edge's carriers at 300 K", "program": "The DFT code and BoltzTraP2 26.3.1", "known_error": "We have no test on magnets, whose masses depend strongly on the functional."}, "notes": ["The distance to the next band is the least at one k-point, among the states within 0.1 eV of the edge.", "The masses are averaged over magnetic domains.", "Spin–orbit coupling on its heavy atoms can change the masses markedly.", "The moments are held in their order, which a real crystal may have lost at 300 K. Another order, even of nearly the same energy, can halve or double a heavy mass.", "The remaining notes are on the crystal's structure and ground state.", "Nearly all the compounds of Ra from which the hull is built are copies of like elements' compounds, so a missing competing phase is likelier than usual.", "The magnetic orders were compared without spin–orbit coupling, which is strong on Os, and can change which is lowest.", "r²SCAN can choose the wrong magnetic order, or give one to a crystal that really has none."], "caution": "Some of these results are doubtful; see the notes after them.", "structure": {"cell": {"a": 8.456}, "sites": [["Ra", "8c", 0.25, 0.25, 0.25], ["Y", "4a", 0, 0, 0], ["Os", "4b", 0.5, 0.5, 0.5], ["O", "24e", 0.266, 0, 0]], "relaxed_in": "r²SCAN", "starting_structure": "a guess, made by putting other elements into another crystal's structure, with its cell estimated from like compounds, by learned potentials and a fit to DFT's volumes"}, "values": {"electron_mass_mₑ": 0.81, "electron_density_of_states_mass_mₑ": 1.3, "effective_density_of_conduction_states_at_300_K_per_cm3": 3.6e+19, "distance_to_the_next_conduction_band_of_its_spin_eV": 0.58, "hole_mass_mₑ": 2.4, "hole_density_of_states_mass_mₑ": 3.5, "effective_density_of_valence_states_at_300_K_per_cm3": 1.6e+20, "distance_to_the_next_valence_band_of_its_spin_eV": 0.3}, "ground_state": {"method": "r²SCAN", "program": "dft", "energy_above_hull_meV_per_atom": 0, "magnetic_order": "antiferromagnetic"}, "notes_on_the_results": {"notes": ["The gap of these bands, 0.78 eV, is well under HSE06's, 1.96, so their edges may be other states than the real ones, or have other shapes.", "The magnetic cell is twice as large as the crystal's primitive cell. That folds the bands, so the next band can be the same one, brought from another wavevector.", "The remaining notes are on the crystal's structure and ground state.", "Without a U, the gap in r²SCAN of a compound with moments on an open d shell can be several times too narrow."]}, "run_times": {"this_property": ["r²SCAN single point with band energies, 5 runs (20 atoms, 150 k-points, spin-polarised): from 24 s (bands at 30 k-points) to 2.4 min (bands at 320 k-points) on 16 vCPUs (Intel Xeon), summing to 8.4 min.", "BoltzTraP2, band interpolation and Boltzmann transport (20 atoms, 8 bands, 325 irreducible k-points): 4 s on 4 vCPUs (AMD EPYC).", "Together these used 2.2 vCPU-hours."]}}